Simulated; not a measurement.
{"material": "R-3m SrCN₂(11-20) on I-42d ZnCN₂(110)", "family": "junctions of semiconductors and insulators", "design": {"substrate": "ZnCN2", "film": "SrCN2", "fit": 1}, "method": "One abrupt interface between two stoichiometric slabs in vacuum, at 0 K, with the film strained to the substrate. Indices are on the axes of each space group's standard setting. Each crystal was relaxed beforehand in r²SCAN+rVV10 in VASP. The learned potential PET-MAD ranked its faces and endings, and with D3 chose the arrangement, and but for magnetic metals and some other magnets set the film's thinning and inner displacements and each slab's far face, which DFT holds as they are. r²SCAN+rVV10 in our DFT code (PAW, 480 eV, dipole correction) relaxed up to 6 Å on each side of the interface, and the same atoms of each slab alone, for up to three pairs of endings. The values are those of the pair with the highest work of separation less the cost of its two cuts, which is the potential's less what the bare slabs gain in DFT. Band edges are those of the unstrained bulk crystals in HSE06, plus any spin–orbit shift from r²SCAN in VASP, lined up by the atoms' potentials in each slab's middle, and followed to the interface along any field there.", "check_against_measurements": {"summary": "The valence offsets were compared with published measurements on 103 pairs, whatever face was measured, and the conduction offsets on 40, many of them derived from measured gaps. They were 0.91 and 0.93 eV off (root mean square). Half of the valence offsets were within 0.38 eV, but 19 missed by over 1 eV, and the worst by 3.9 eV. Sorted afterwards, those with a face that is said to be made neutral by a partly filled plane, or with a warning of a field, did no better than predicting no change, and those with a gap of over 6 eV were about 1.2 eV off. The work and the dipole are unchecked. About a fifth of the library was added after this comparison: most of its magnets, ordered alloys and semimetals, every crystal of over 24 atoms, and those with Pr, Nd or a noble gas.", "properties": {"valence offset": {"bar": "missed, with a mean error in a change of 0.92 eV, against a bar of 0.35 and 1.76 for predicting no change", "least_change_taken_as_resolved": "0.95 eV"}, "conduction offset": {"bar": "missed, with a mean error in a change of 0.70 eV, against a bar of 0.35 and 1.42 for predicting no change", "least_change_taken_as_resolved": "0.95 eV"}}}, "known_limit": "Our DFT code often warns that a k-mesh, which is shifted off Γ, lacks the crystal's symmetry. For 107 bulk crystals with that warning, the HSE06 gaps were within 0.1 eV of VASP's. Its effect on the slabs is untested.", "warnings": ["Nothing tests how far the two crystals would react in time, or whether this interface could be grown. Other faces, endings or oxygen contents can give very different values."], "substrate": {"formula": "ZnCN2", "space_group": "I-42d", "lattice_lengths_A": [8.693, 8.693, 5.449], "face": "(110)", "cells_in_the_ending": 1, "outer_planes_before_relaxing": "N, ZnC at 0.5 Å, N₂ at 0.8 Å, ZnC at 1.1 Å", "on_the_relaxed_bare_face": "each element's outermost atom lies at a depth of 0.0 Å for N, 0.3 Å for C and 0.9 Å for Zn", "hse06_gap_eV": 4.92, "r2scan_rvv10_gap_without_spin_orbit_coupling_eV": 3.79, "spin_orbit_coupling_included": true, "bare_ionisation_energy_eV": 7.4, "bare_electron_affinity_eV": 2.48}, "film": {"formula": "SrCN2", "space_group": "R-3m", "lattice_lengths_A": [3.952, 3.952, 15.122], "face": "(11-20)", "cells_in_the_ending": 1, "outer_planes_before_relaxing": "SrCN₂, SrCN₂ at 2.0 Å", "on_the_relaxed_bare_face": "each element's outermost atom lies at a depth of 0.0 Å for N, 0.0 Å for C and 0.1 Å for Sr", "note": "The lattice lengths are the unstrained crystal's, and the bare levels the strained film's.", "hse06_gap_eV": 4.41, "r2scan_rvv10_gap_without_spin_orbit_coupling_eV": 3.46, "spin_orbit_coupling_included": true, "bare_ionisation_energy_eV": 4.82, "bare_electron_affinity_eV": 0.41}, "fit": "1 cell of SrCN₂(11-20) on 1 of ZnCN₂(110), with [1-10-1] along [001], in 33.5 Å² and 88 atoms; the film is strained by −1.0% and −1.9% in the plane and +1.5% along its normal", "values": {"valence_offset_eV": 0.63, "conduction_offset_eV": 0.12, "work_of_separation_J_per_m2": 1.11, "shortest_distance_across_A": 1.99, "interface_dipole_eV": -1.95, "alignment": "between types I and II, as the two conduction edges are nearly level"}, "standard_errors": {}, "definitions": {"valence_offset_eV": "The film's valence edge less the substrate's.", "conduction_offset_eV": "The film's conduction edge less the substrate's.", "work_of_separation_J_per_m2": "The energy to part the interface into two relaxed slabs, with the film still strained.", "shortest_distance_across_A": "The shortest distance between an atom of the substrate and one of the film.", "interface_dipole_eV": "How far joining raises the film's levels against the substrate's, from where a common vacuum level puts them."}, "search": ["the learned potential PET-MAD, with D3's dispersion, relaxed 32 placings, and has a work of separation of 1.11 J/m² for this one", "ZnCN₂ ends, before relaxing and in one cell of its face, in N, ZnC at 0.5 Å, N₂ at 0.8 Å, ZnC at 1.1 Å", "SrCN₂ ends, before relaxing and in one cell of its face, in SrCN₂, SrCN₂ at 2.0 Å"], "other_endings": [], "bonding": "shortest distance across 1.99 Å (N–Zn, the film's atom first); contacts within 1.17 times their covalent radii and 0.7 Å of both atoms' shortest: N–Zn 3.0 per nm² at 1.99 Å, Sr–N 6.0 per nm² at 2.70–2.72 Å, Sr–Zn 3.0 per nm² at 3.18 Å", "structure": {"cell_A": [[5.449, 0.0, 0.0], [2.725, 6.147, 0.0], [0.0, 0.0, 50.4]], "symbols": "N C Zn N N Zn C N N C Zn N N Zn C N N C Zn N N Zn C N N C Zn N N Zn C N N C Zn N N Zn C N N C Zn N N Zn C N Sr C N N Sr C N N Sr C N N Sr C N N Sr C N N Sr C N N Sr C N N Sr C N N Sr C N N Sr C N N", "substrate_atoms": 48, "positions_from_the_learned_potential_A": [[3.7, 1.43, 6.88], [4.8, 1.83, 7.11], [6.05, 4.11, 7.7], [5.96, 2.26, 7.32], [4.52, 5.27, 7.64], [2.04, 1.15, 7.76], [3.39, 4.94, 7.99], [2.29, 4.68, 8.43], [2.24, 1.42, 9.81], [3.36, 1.14, 10.21], [7.49, 4.97, 10.41], [4.48, 0.79, 10.56], [5.88, 3.85, 10.66], [6.11, 1.84, 10.9], [4.77, 4.22, 11.02], [3.67, 4.55, 11.42], [0.93, 1.61, 12.89], [2.04, 1.95, 13.27], [3.41, 4.33, 13.41], [3.16, 2.33, 13.61], [7.24, 5.41, 13.76], [4.77, 1.26, 13.97], [6.13, 5.02, 14.1], [5.02, 4.69, 14.48], [5.02, 1.46, 15.96], [0.68, 1.13, 16.35], [4.77, 4.89, 16.48], [1.8, 0.74, 16.68], [3.16, 3.81, 16.84], [3.41, 1.82, 17.04], [2.04, 4.2, 17.17], [6.38, 4.53, 17.56], [3.67, 1.6, 19.04], [4.79, 1.92, 19.42], [6.12, 4.28, 19.52], [5.9, 2.29, 19.76], [4.53, 5.38, 19.94], [2.08, 1.24, 20.16], [3.41, 5.01, 20.22], [2.27, 4.7, 20.56], [2.43, 1.49, 22.13], [3.56, 1.19, 22.49], [7.49, 4.95, 22.5], [4.68, 0.82, 22.81], [5.94, 3.89, 23.23], [0.87, 1.83, 23.35], [4.74, 4.19, 23.4], [3.58, 4.42, 23.63], [5.74, 1.13, 43.42], [4.38, 4.2, 43.51], [5.41, 3.54, 43.52], [3.34, 4.86, 43.48], [7.08, 4.21, 41.65], [3.0, 1.14, 41.55], [4.12, 0.65, 41.57], [1.88, 1.63, 41.54], [5.71, 1.15, 39.53], [4.35, 4.22, 39.58], [5.48, 3.73, 39.59], [3.22, 4.71, 39.57], [7.07, 4.22, 37.55], [2.98, 1.15, 37.55], [4.11, 0.65, 37.55], [1.85, 1.64, 37.55], [5.71, 1.15, 35.54], [4.34, 4.22, 35.54], [5.47, 3.72, 35.54], [3.22, 4.71, 35.54], [7.07, 4.22, 33.54], [2.98, 1.15, 33.54], [4.11, 0.65, 33.54], [1.85, 1.64, 33.54], [5.71, 1.15, 31.53], [4.34, 4.22, 31.53], [5.47, 3.72, 31.53], [3.22, 4.71, 31.53], [7.07, 4.23, 29.53], [2.92, 1.15, 29.51], [4.05, 0.67, 29.57], [1.8, 1.63, 29.46], [5.55, 1.19, 27.48], [4.38, 4.27, 27.53], [5.49, 3.75, 27.5], [3.26, 4.77, 27.55], [7.16, 4.29, 25.59], [2.55, 1.09, 25.55], [3.54, 0.52, 25.96], [1.51, 1.7, 25.23]], "relaxed_positions_A": [[3.7, 1.43, 6.88], [4.8, 1.83, 7.11], [6.05, 4.11, 7.7], [5.96, 2.26, 7.32], [4.52, 5.27, 7.64], [2.04, 1.15, 7.76], [3.39, 4.94, 7.99], [2.29, 4.68, 8.43], [2.24, 1.42, 9.81], [3.36, 1.14, 10.21], [7.49, 4.97, 10.41], [4.48, 0.79, 10.56], [5.88, 3.85, 10.66], [6.11, 1.84, 10.9], [4.77, 4.22, 11.02], [3.67, 4.55, 11.42], [0.93, 1.61, 12.89], [2.04, 1.95, 13.27], [3.41, 4.33, 13.41], [3.16, 2.33, 13.61], [7.24, 5.41, 13.76], [4.77, 1.26, 13.97], [6.13, 5.02, 14.1], [5.02, 4.69, 14.48], [5.02, 1.46, 15.96], [0.68, 1.13, 16.35], [4.77, 4.89, 16.48], [1.8, 0.74, 16.68], [3.16, 3.81, 16.84], [3.41, 1.82, 17.04], [2.04, 4.2, 17.17], [6.38, 4.53, 17.56], [3.67, 1.6, 19.03], [4.79, 1.92, 19.42], [6.11, 4.3, 19.53], [5.9, 2.31, 19.76], [4.53, 5.4, 19.93], [2.08, 1.26, 20.16], [3.4, 5.02, 20.22], [2.28, 4.7, 20.57], [2.43, 1.49, 22.12], [3.56, 1.19, 22.48], [7.49, 4.93, 22.52], [4.69, 0.81, 22.8], [5.93, 3.88, 23.23], [0.87, 1.82, 23.36], [4.74, 4.19, 23.41], [3.58, 4.43, 23.67], [5.76, 1.13, 43.4], [4.39, 4.2, 43.49], [5.42, 3.54, 43.5], [3.36, 4.86, 43.46], [7.1, 4.21, 41.63], [3.02, 1.14, 41.53], [4.14, 0.65, 41.55], [1.89, 1.63, 41.52], [5.72, 1.14, 39.51], [4.36, 4.22, 39.56], [5.49, 3.73, 39.57], [3.23, 4.7, 39.55], [7.08, 4.22, 37.53], [3.0, 1.14, 37.53], [4.12, 0.65, 37.53], [1.87, 1.64, 37.53], [5.72, 1.14, 35.52], [4.36, 4.22, 35.52], [5.48, 3.72, 35.52], [3.23, 4.71, 35.52], [7.08, 4.22, 33.52], [3.0, 1.14, 33.52], [4.12, 0.65, 33.52], [1.87, 1.64, 33.52], [5.72, 1.14, 31.51], [4.36, 4.22, 31.51], [5.48, 3.72, 31.51], [3.23, 4.71, 31.51], [7.07, 4.23, 29.53], [2.94, 1.15, 29.51], [4.07, 0.67, 29.57], [1.81, 1.64, 29.44], [5.57, 1.18, 27.48], [4.37, 4.26, 27.53], [5.49, 3.74, 27.52], [3.25, 4.76, 27.55], [7.14, 4.29, 25.61], [2.56, 1.09, 25.58], [3.54, 0.52, 25.98], [1.51, 1.69, 25.24]], "largest_force_eV_per_A": 0.043}, "run_times": ["structure search with the learned potential PET-MAD and D3 (88 atoms): 270 s on 16 vCPUs (AMD EPYC).", "r²SCAN+rVV10 potentials and edges of a bulk crystal in our DFT code, 2 runs (4 to 16 atoms): 8 to 10 s each on 16 vCPUs (AMD EPYC).", "HSE06 band edges of a bulk crystal in our DFT code, 2 runs (4 to 16 atoms): 6 to 15 s each on 16 vCPUs (AMD EPYC).", "r²SCAN+rVV10 relaxation of a slab in our DFT code, 3 runs (40 to 88 atoms): 46 to 121 s each on 16 vCPUs (AMD EPYC, Intel Xeon).", "r²SCAN+rVV10 single point of a slab in our DFT code, 3 runs (40 to 88 atoms): 22 to 51 s each on 16 vCPUs (AMD EPYC, Intel Xeon)."]}